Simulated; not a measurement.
{"material": "R-3m CuGaO₂(01-12) on Pnma LaYO₃(100)", "family": "junctions of semiconductors and insulators", "design": {"substrate": "LaYO3", "film": "CuGaO2", "fit": 1}, "method": "One abrupt interface between two stoichiometric slabs in vacuum, at 0 K, with the film strained to the substrate. Indices are on the axes of each space group's standard setting. Each crystal was relaxed beforehand in r²SCAN+rVV10 in VASP. The learned potential PET-MAD ranked its faces and endings, and with D3 chose the arrangement, and but for magnetic metals and some other magnets set the film's thinning and inner displacements and each slab's far face, which DFT holds as they are. r²SCAN+rVV10 in our DFT code (PAW, 480 eV, dipole correction) relaxed up to 6 Å on each side of the interface, and the same atoms of each slab alone, for up to three pairs of endings. The values are those of the pair with the highest work of separation less the cost of its two cuts, which is the potential's less what the bare slabs gain in DFT. Band edges are those of the unstrained bulk crystals in HSE06, plus any spin–orbit shift from r²SCAN in VASP, lined up by the atoms' potentials in each slab's middle, and followed to the interface along any field there.", "check_against_measurements": {"summary": "The valence offsets were compared with published measurements on 103 pairs, whatever face was measured, and the conduction offsets on 40, many of them derived from measured gaps. They were 0.91 and 0.93 eV off (root mean square). Half of the valence offsets were within 0.38 eV, but 19 missed by over 1 eV, and the worst by 3.9 eV. Sorted afterwards, those with a face that is said to be made neutral by a partly filled plane, or with a warning of a field, did no better than predicting no change, and those with a gap of over 6 eV were about 1.2 eV off. The work and the dipole are unchecked. About a fifth of the library was added after this comparison: most of its magnets, ordered alloys and semimetals, every crystal of over 24 atoms, and those with Pr, Nd or a noble gas.", "properties": {"valence offset": {"bar": "missed, with a mean error in a change of 0.92 eV, against a bar of 0.35 and 1.76 for predicting no change", "least_change_taken_as_resolved": "0.95 eV"}, "conduction offset": {"bar": "missed, with a mean error in a change of 0.70 eV, against a bar of 0.35 and 1.42 for predicting no change", "least_change_taken_as_resolved": "0.95 eV"}}}, "known_limit": "Our DFT code often warns that a k-mesh, which is shifted off Γ, lacks the crystal's symmetry. For 107 bulk crystals with that warning, the HSE06 gaps were within 0.1 eV of VASP's. Its effect on the slabs is untested.", "warnings": ["Nothing tests how far the two crystals would react in time, or whether this interface could be grown. Other faces, endings or oxygen contents can give very different values."], "substrate": {"formula": "LaYO3", "space_group": "Pnma", "lattice_lengths_A": [6.075, 8.487, 5.868], "face": "(100)", "cells_in_the_ending": 1, "outer_planes_before_relaxing": "O₂, LaO at 0.8 Å, Y₂ at 1.2 Å, LaO at 1.5 Å", "on_the_relaxed_bare_face": "each element's outermost atom lies at a depth of 0.0 Å for O, 0.6 Å for La and 0.8 Å for Y", "hse06_gap_eV": 6.36, "r2scan_rvv10_gap_without_spin_orbit_coupling_eV": 4.99, "spin_orbit_coupling_included": true, "bare_ionisation_energy_eV": 6.52, "bare_electron_affinity_eV": 0.17}, "film": {"formula": "CuGaO2", "space_group": "R-3m", "lattice_lengths_A": [2.96, 2.96, 17.18], "face": "(01-12)", "cells_in_the_ending": 1, "outer_planes_before_relaxing": "O, CuGa at 0.5 Å, O at 1.1 Å, O at 2.5 Å", "on_the_relaxed_bare_face": "each element's outermost atom lies at a depth of 0.0 Å for O, 0.6 Å for Cu and 0.7 Å for Ga", "note": "The lattice lengths are the unstrained crystal's, and the bare levels the strained film's.", "hse06_gap_eV": 2.44, "r2scan_rvv10_gap_without_spin_orbit_coupling_eV": 1.27, "spin_orbit_coupling_included": true, "bare_ionisation_energy_eV": 6.17, "bare_electron_affinity_eV": 3.73}, "fit": "3 cells of CuGaO₂(01-12) on 1 of LaYO₃(100), with [01-1-1] along [001], in 49.8 Å² and 168 atoms; the film is strained by −1.8% and −4.4% in the plane and +3.0% along its normal", "values": {"valence_offset_eV": 1.34, "conduction_offset_eV": -2.57, "work_of_separation_J_per_m2": 1.62, "shortest_distance_across_A": 1.9, "interface_dipole_eV": 0.99, "alignment": "straddling (type I), with the lower conduction edge in CuGaO₂ and the higher valence edge in CuGaO₂"}, "standard_errors": {}, "definitions": {"valence_offset_eV": "The film's valence edge less the substrate's.", "conduction_offset_eV": "The film's conduction edge less the substrate's.", "work_of_separation_J_per_m2": "The energy to part the interface into two relaxed slabs, with the film still strained.", "shortest_distance_across_A": "The shortest distance between an atom of the substrate and one of the film.", "interface_dipole_eV": "How far joining raises the film's levels against the substrate's, from where a common vacuum level puts them."}, "search": ["the learned potential PET-MAD, with D3's dispersion, relaxed 32 placings, and has a work of separation of 1.67 J/m² for this one", "LaYO₃ ends, before relaxing and in one cell of its face, in O₂, LaO at 0.8 Å, Y₂ at 1.2 Å, LaO at 1.5 Å", "CuGaO₂ ends, before relaxing and in one cell of its face, in O, CuGa at 0.5 Å, O at 1.1 Å, O at 2.5 Å"], "other_endings": [], "bonding": "shortest distance across 1.90 Å (Ga–O, the film's atom first); contacts within 1.17 times their covalent radii and 0.7 Å of both atoms' shortest: Ga–O 4.0 per nm² at 1.90 Å, O–Y 4.0 per nm² at 2.80–2.81 Å, O–La 6.0 per nm² at 2.83–2.86 Å, Ga–La 2.0 per nm² at 3.09 Å, Cu–Y 4.0 per nm² at 3.10 Å", "structure": {"cell_A": [[5.868, 0.0, 0.0], [0.0, 8.487, 0.0], [0.0, 0.0, 53.76]], "symbols": "O O O La Y Y La O O O O O O La Y Y La O O O O O O La Y Y La O O O O O O La Y Y La O O O O O O La Y Y La O O O O O O La Y Y La O O O O Cu Ga O O Cu Ga O O Cu Ga O O Cu Ga O O Cu Ga O O Cu Ga O O Cu Ga O O Cu Ga O O Cu Ga O O Cu Ga O O Cu Ga O O Cu Ga O O Cu Ga O O Cu Ga O O Cu Ga O O Cu Ga O O Cu Ga O O Cu Ga O O Cu Ga O O Cu Ga O O Cu Ga O O Cu Ga O O Cu Ga O O Cu Ga O O Cu Ga O O Cu Ga O O Cu Ga O", "substrate_atoms": 60, "positions_from_the_learned_potential_A": [[5.12, 4.11, 7.08], [5.12, 0.13, 7.08], [2.28, 2.12, 7.55], [5.82, 6.36, 7.73], [3.1, 0.1, 7.94], [3.1, 4.14, 7.94], [0.06, 2.12, 8.04], [3.57, 6.36, 8.15], [1.27, 4.88, 9.11], [1.27, 7.86, 9.1], [4.01, 3.69, 9.81], [4.01, 0.55, 9.81], [0.77, 2.12, 10.49], [2.8, 6.37, 10.58], [0.03, 0.01, 10.9], [0.03, 4.23, 10.9], [3.02, 2.12, 11.26], [5.15, 6.37, 11.2], [1.81, 4.83, 12.1], [1.81, 7.9, 12.1], [4.74, 3.66, 12.78], [4.74, 0.59, 12.78], [2.17, 2.12, 13.6], [0.09, 6.37, 13.66], [2.93, 0.0, 13.96], [2.93, 4.24, 13.96], [5.77, 2.12, 14.26], [3.7, 6.37, 14.32], [1.13, 4.83, 15.14], [1.13, 7.9, 15.14], [4.06, 3.66, 15.82], [4.06, 0.59, 15.82], [0.76, 2.12, 16.63], [2.84, 6.37, 16.69], [0.0, 0.0, 17.0], [0.0, 4.24, 17.0], [3.03, 2.12, 17.3], [5.1, 6.37, 17.36], [1.81, 4.83, 18.18], [1.81, 7.9, 18.18], [4.74, 3.66, 18.86], [4.74, 0.59, 18.86], [2.18, 2.12, 19.72], [0.04, 6.36, 19.92], [2.92, 0.01, 19.97], [2.92, 4.23, 19.97], [5.75, 2.12, 20.37], [3.59, 6.36, 20.29], [1.12, 4.68, 21.22], [1.12, 8.05, 21.22], [4.11, 3.65, 21.85], [4.12, 0.59, 21.85], [0.62, 2.12, 22.8], [2.93, 6.35, 22.62], [0.01, 8.4, 23.11], [0.01, 4.31, 23.11], [2.91, 2.12, 23.09], [5.25, 6.36, 22.67], [2.05, 4.6, 23.98], [2.04, 8.09, 23.99], [2.2, 0.68, 46.68], [0.47, 0.68, 46.04], [3.21, 2.09, 46.01], [4.54, 3.5, 45.58], [2.87, 2.09, 44.09], [1.13, 2.09, 43.53], [4.08, 0.68, 43.58], [5.25, 2.09, 42.99], [3.52, 0.68, 41.62], [1.79, 0.68, 41.05], [4.72, 2.09, 41.05], [0.05, 3.52, 40.48], [4.24, 2.09, 39.09], [2.51, 2.09, 38.52], [5.44, 0.68, 38.52], [0.77, 2.1, 37.95], [4.96, 0.68, 36.56], [3.23, 0.68, 35.99], [0.29, 2.09, 35.99], [1.49, 3.52, 35.42], [5.68, 2.09, 34.03], [3.95, 2.09, 33.46], [1.01, 0.68, 33.46], [2.21, 2.1, 32.89], [0.53, 0.68, 31.5], [4.66, 0.68, 30.93], [1.73, 2.09, 30.93], [2.92, 3.52, 30.36], [1.23, 2.1, 29.01], [5.36, 2.09, 28.52], [2.38, 0.64, 28.43], [3.63, 2.1, 27.99], [1.88, 0.77, 26.5], [0.05, 0.75, 26.1], [3.32, 2.09, 26.15], [4.25, 3.47, 25.2], [2.2, 3.51, 46.68], [0.47, 3.5, 46.04], [3.21, 4.92, 46.01], [4.54, 6.33, 45.58], [2.87, 4.92, 44.09], [1.13, 4.92, 43.53], [4.08, 3.51, 43.58], [5.25, 4.92, 42.99], [3.52, 3.5, 41.62], [1.79, 3.51, 41.05], [4.72, 4.92, 41.05], [0.05, 6.35, 40.48], [4.24, 4.92, 39.09], [2.51, 4.92, 38.52], [5.44, 3.51, 38.52], [0.77, 4.93, 37.95], [4.96, 3.5, 36.56], [3.23, 3.51, 35.99], [0.29, 4.92, 35.99], [1.49, 6.35, 35.42], [5.68, 4.92, 34.03], [3.95, 4.92, 33.46], [1.01, 3.51, 33.46], [2.21, 4.93, 32.89], [0.53, 3.5, 31.5], [4.66, 3.51, 30.93], [1.73, 4.92, 30.93], [2.92, 6.34, 30.33], [1.16, 4.93, 28.98], [5.28, 4.94, 28.37], [2.38, 3.55, 28.43], [3.55, 4.92, 27.77], [1.88, 3.42, 26.49], [0.05, 3.43, 26.09], [2.87, 4.89, 25.67], [4.04, 6.34, 25.22], [2.2, 6.34, 46.68], [0.47, 6.33, 46.04], [3.21, 7.75, 46.01], [4.54, 0.68, 45.58], [2.87, 7.75, 44.09], [1.13, 7.75, 43.53], [4.08, 6.34, 43.58], [5.25, 7.75, 42.99], [3.52, 6.33, 41.62], [1.79, 6.34, 41.05], [4.72, 7.75, 41.05], [0.05, 0.69, 40.48], [4.24, 7.75, 39.09], [2.51, 7.75, 38.52], [5.44, 6.34, 38.52], [0.77, 7.76, 37.95], [4.96, 6.33, 36.56], [3.23, 6.34, 35.99], [0.29, 7.75, 35.99], [1.49, 0.69, 35.42], [5.68, 7.75, 34.03], [3.95, 7.75, 33.46], [1.01, 6.34, 33.46], [2.21, 7.76, 32.89], [0.53, 6.33, 31.5], [4.66, 6.34, 30.93], [1.73, 7.75, 30.93], [2.92, 0.67, 30.36], [1.16, 7.74, 28.98], [5.29, 7.74, 28.37], [2.35, 6.34, 28.32], [3.55, 7.75, 27.78], [1.69, 6.34, 26.42], [5.75, 6.34, 25.97], [2.87, 7.79, 25.67], [4.25, 0.72, 25.2]], "relaxed_positions_A": [[5.12, 4.11, 7.08], [5.12, 0.13, 7.08], [2.28, 2.12, 7.55], [5.82, 6.36, 7.73], [3.1, 0.1, 7.94], [3.1, 4.14, 7.94], [0.06, 2.12, 8.04], [3.57, 6.36, 8.15], [1.27, 4.88, 9.11], [1.27, 7.86, 9.1], [4.01, 3.69, 9.81], [4.01, 0.55, 9.81], [0.77, 2.12, 10.49], [2.8, 6.37, 10.58], [0.03, 0.01, 10.9], [0.03, 4.23, 10.9], [3.02, 2.12, 11.26], [5.15, 6.37, 11.2], [1.81, 4.83, 12.1], [1.81, 7.9, 12.1], [4.74, 3.66, 12.78], [4.74, 0.59, 12.78], [2.17, 2.12, 13.6], [0.09, 6.37, 13.66], [2.93, 0.0, 13.96], [2.93, 4.24, 13.96], [5.77, 2.12, 14.26], [3.7, 6.37, 14.32], [1.13, 4.83, 15.14], [1.13, 7.9, 15.14], [4.06, 3.66, 15.82], [4.06, 0.59, 15.82], [0.76, 2.12, 16.63], [2.84, 6.37, 16.69], [0.0, 0.0, 17.0], [0.0, 4.24, 17.0], [3.03, 2.12, 17.3], [5.1, 6.37, 17.36], [1.81, 4.83, 18.18], [1.81, 7.9, 18.18], [4.74, 3.66, 18.86], [4.74, 0.59, 18.86], [2.19, 2.12, 19.75], [0.04, 6.36, 19.89], [2.92, 0.0, 19.97], [2.92, 4.23, 19.97], [5.76, 2.12, 20.37], [3.59, 6.36, 20.28], [1.13, 4.68, 21.22], [1.13, 8.04, 21.22], [4.12, 3.66, 21.85], [4.12, 0.58, 21.85], [0.63, 2.12, 22.81], [2.93, 6.36, 22.63], [0.02, 8.41, 23.11], [0.02, 4.32, 23.12], [2.92, 2.12, 23.09], [5.25, 6.36, 22.69], [2.05, 4.61, 24.0], [2.04, 8.09, 24.0], [2.19, 0.68, 46.69], [0.46, 0.68, 46.05], [3.2, 2.1, 46.02], [4.53, 3.51, 45.59], [2.86, 2.1, 44.1], [1.12, 2.09, 43.53], [4.08, 0.68, 43.59], [5.24, 2.1, 42.99], [3.51, 0.68, 41.63], [1.78, 0.69, 41.05], [4.71, 2.1, 41.06], [0.04, 3.52, 40.49], [4.23, 2.1, 39.1], [2.5, 2.1, 38.52], [5.43, 0.69, 38.53], [0.76, 2.11, 37.96], [4.95, 0.68, 36.57], [3.22, 0.69, 35.99], [0.28, 2.1, 36.0], [1.48, 3.52, 35.43], [5.67, 2.1, 34.04], [3.94, 2.1, 33.46], [1.0, 0.69, 33.47], [2.2, 2.11, 32.9], [0.52, 0.68, 31.51], [4.66, 0.69, 30.93], [1.72, 2.1, 30.94], [2.92, 3.53, 30.37], [1.22, 2.1, 29.02], [5.35, 2.1, 28.53], [2.37, 0.65, 28.44], [3.62, 2.1, 27.99], [1.86, 0.77, 26.51], [0.04, 0.76, 26.09], [3.28, 2.1, 26.17], [4.23, 3.47, 25.22], [2.19, 3.51, 46.69], [0.46, 3.51, 46.05], [3.2, 4.93, 46.02], [4.53, 6.34, 45.59], [2.86, 4.93, 44.1], [1.12, 4.92, 43.53], [4.08, 3.51, 43.59], [5.24, 4.93, 42.99], [3.51, 3.51, 41.63], [1.78, 3.51, 41.05], [4.71, 4.93, 41.06], [0.04, 6.35, 40.49], [4.23, 4.92, 39.1], [2.5, 4.93, 38.52], [5.43, 3.51, 38.53], [0.76, 4.94, 37.96], [4.95, 3.51, 36.57], [3.22, 3.51, 35.99], [0.28, 4.93, 36.0], [1.48, 6.35, 35.43], [5.67, 4.92, 34.04], [3.94, 4.93, 33.46], [1.0, 3.51, 33.47], [2.2, 4.94, 32.9], [0.52, 3.51, 31.51], [4.66, 3.51, 30.93], [1.72, 4.93, 30.94], [2.92, 6.34, 30.34], [1.15, 4.94, 29.0], [5.27, 4.94, 28.39], [2.37, 3.56, 28.44], [3.54, 4.93, 27.78], [1.86, 3.44, 26.51], [0.04, 3.44, 26.09], [2.87, 4.9, 25.69], [4.04, 6.35, 25.24], [2.19, 6.34, 46.69], [0.46, 6.34, 46.05], [3.2, 7.76, 46.02], [4.53, 0.68, 45.59], [2.86, 7.76, 44.1], [1.12, 7.75, 43.53], [4.08, 6.34, 43.59], [5.24, 7.76, 42.99], [3.51, 6.34, 41.63], [1.78, 6.34, 41.05], [4.71, 7.76, 41.06], [0.04, 0.69, 40.49], [4.23, 7.75, 39.1], [2.5, 7.76, 38.52], [5.43, 6.34, 38.53], [0.76, 7.76, 37.96], [4.95, 6.34, 36.57], [3.22, 6.34, 35.99], [0.28, 7.76, 36.0], [1.48, 0.69, 35.43], [5.67, 7.75, 34.04], [3.94, 7.76, 33.46], [1.0, 6.34, 33.47], [2.2, 7.76, 32.9], [0.52, 6.34, 31.51], [4.66, 6.34, 30.93], [1.72, 7.76, 30.94], [2.92, 0.68, 30.37], [1.15, 7.75, 29.0], [5.28, 7.74, 28.39], [2.34, 6.34, 28.33], [3.54, 7.76, 27.78], [1.68, 6.35, 26.44], [5.74, 6.35, 25.99], [2.87, 7.79, 25.69], [4.24, 0.73, 25.22]], "largest_force_eV_per_A": 0.015}, "run_times": ["structure search with the learned potential PET-MAD and D3 (168 atoms): 454 s on 16 vCPUs (AMD EPYC).", "r²SCAN+rVV10 potentials and edges of a bulk crystal in our DFT code, 2 runs (4 to 20 atoms): 4 to 8 s each on 16 vCPUs (AMD EPYC).", "HSE06 band edges of a bulk crystal in our DFT code (20 atoms): 29 s on 60 vCPUs (AMD EPYC).", "HSE06 band edges of a bulk crystal in our DFT code (4 atoms): 13 s on 16 vCPUs (Intel Xeon).", "r²SCAN+rVV10 relaxation of a slab in our DFT code, 3 runs (60 to 168 atoms): 50 to 974 s each on 16 vCPUs (AMD EPYC, Intel Xeon).", "r²SCAN+rVV10 single point of a slab in our DFT code, 3 runs (60 to 168 atoms): 46 to 564 s each on 16 vCPUs (AMD EPYC)."]}